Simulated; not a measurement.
{"formula": "BaNiGa4", "space_group": "Pmma", "property": "Bader charges", "method": {"name": "r²SCAN, with Bader's analysis of the density", "program": "our DFT code", "known_error": "In our tests on over 100 crystals, our DFT code's and VASP's mean charges of an element differed by 0.01 e in the median, and by about 0.3 e at most, in perchlorates, where our DFT code's match a calculation with all the electrons."}, "notes": ["Sites are numbered by element in the order of the structure's list, and are given only where an element's atoms differ by 0.05 e or more.", "A Bader charge is not an oxidation state: in a salt it's usually smaller, and in an alloy it also counts how the atoms share the space.", "Our own script averages the atoms' charges, and gives any maximum of the density on a bond between two like atoms of a non-metal or metalloid to those atoms.", "Electrons between the atoms, as in an electride, count as an atom's unless the density has a maximum there."], "values": {"mean_charges_e": {"Ba": 1.2, "Ni": -0.64, "Ga": -0.14}, "charges_of_unlike_sites_e": {"Ga1": 0.1, "Ga2": -0.13, "Ga3": -0.26}, "mean_basin_volumes_Å3": {"Ba": 27.6, "Ni": 15.1, "Ga": 19.9}}, "structure": {"cell": {"a": 7.752, "b": 3.98, "c": 7.921}, "sites": [["Ba", "2e", 0.25, 0, 0.4072], ["Ni", "2e", 0.25, 0, 0.8467], ["Ga", "2a", 0, 0, 0], ["Ga", "2f", 0.25, 0.5, 0.0602], ["Ga", "4j", 0.0739, 0.5, 0.748]], "relaxed_in": "r²SCAN", "starting_structure": "a guess, made by putting other elements into a known structure and scaling its cell"}, "ground_state": {"method": "r²SCAN", "program": "our DFT code", "energy_above_hull_meV_per_atom": 71, "magnetic_order": "none"}, "run_times": {"this_property": ["Our DFT code, r²SCAN single point with Bader charges (12 atoms, 400 k-points): 23 s on 16 vCPUs (Intel Xeon)."]}}